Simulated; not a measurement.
{"formula": "Fr2In3", "space_group": "I4/mmm", "property": "orbital make-up of the electronic states", "method": {"name": "r²SCAN, with Löwdin's projections of the states", "program": "our DFT code", "known_error": "In our tests on 61 crystals, our DFT code and VASP agreed within 0.05 eV on a centre and 1 point on a share nine times in ten, but another choice of orbitals often changes a share by 10 to 60% of itself, and typically moves a centre by 0.1 eV, or by 0.3 for an early metal's d and 0.7 for a metal's p."}, "notes": ["Our DFT code projects the states on free atoms' orbitals, made orthogonal by Löwdin's method, and our own script averages over energy, so counts and shares are approximate.", "A shell's centre is the mean energy of the middle 80% of its filled states, over all its element's atoms, and its marks are the means around their 10% and 90% points. Its count includes its share of the bonds, so a formally empty shell has one too.", "Energies are from the Fermi level, and states are counted down to −17 eV. A shell may have gaps between its marks, so its centre is a mean and needn't be a level. Weight in a distant band can pull a mark far out, and the centre too.", "Densities of states are of both spins, and are converged to about 5%, except beside narrow peaks and in dips. Those at the Fermi level are averaged over about 0.1 eV, so beside a steep edge they take in its tail.", "The empty d shell of Fr isn't projected on, though those of Ca, Sr and Ba are. So the other atoms' figures take in part of that weight, and can read up to about a fifth higher than they would beside one of those three.", "The rest of the states lies in shells that aren't named, such as most elements' outer s, or in no orbital, as between the atoms. Most metals' empty p shells aren't projected on, so their neighbours' counts and shares take in part of that weight.", "These states are calculated without spin–orbit coupling, which would split In 5p.", "The remaining notes are on the crystal's structure and ground state.", "Nearly all the compounds of Fr from which the hull is built are copies of like elements' compounds, so a missing competing phase is likelier than usual."], "caution": "The crystal's structure or ground state is in some doubt; see the notes after the results.", "values": {"filled_shells": {"In 5s": {"electrons_per_atom": 1.2, "centre_eV": -5.18, "lower_mark_eV": -8.3, "upper_mark_eV": -2.5}, "In 5p": {"electrons_per_atom": 2.2, "centre_eV": -2.24, "lower_mark_eV": -7.1, "upper_mark_eV": -0.6}}, "states_at_the_fermi_level_per_eV_per_atom": 0.064, "mean_states_per_eV_per_atom_in_ranges_from_the_fermi_level": {"−1.5 to 0 eV": 0.53, "−0.3 to 0 eV": 0.12, "0 to 0.3 eV": 0.053, "0 to 1.5 eV": 0.45}, "shares_at_the_fermi_level_percent": {"In 5p": 67, "In 5s": 20, "the rest": 13}, "states_at_the_fermi_level_per_eV_per_atom_of_its_element": {"In 5s": 0.021, "In 5p": 0.071}}, "structure": {"cell": {"a": 7.004, "c": 17.228}, "sites": [["Fr", "4d", 0, 0.5, 0.25], ["Fr", "4e", 0, 0, 0.3873], ["In", "4e", 0, 0, 0.1357], ["In", "8i", 0.2946, 0, 0]], "relaxed_in": "r²SCAN", "starting_structure": "a guess, made by putting other elements into another crystal's structure, with its cell estimated from like compounds, by learned potentials and a fit to DFT's volumes"}, "ground_state": {"method": "r²SCAN", "program": "our DFT code", "energy_above_hull_meV_per_atom": 0, "magnetic_order": "none"}, "notes_on_the_results": {"notes": ["Within 1.5 eV of the Fermi level the density of states, per eV and atom and averaged over about 0.1 eV, is highest (0.90) at −0.75 eV. It stays above half of that from −1.68 to −0.48 eV, which reaches beyond those 1.5 eV. Within 1.5 eV of the Fermi level it is lowest (0.032) at +0.05 eV.", "The remaining notes are on the crystal's structure and ground state.", "The ground state's bands, in r²SCAN, touch or overlap only slightly, and that functional can close a real gap."]}, "run_times": {"this_property": ["Our DFT code, r²SCAN single point with density of states (10 atoms, 5×5×5 k-mesh, 10×10×10 k-mesh for the density of states): 23 s on 16 vCPUs (AMD EPYC)."]}}